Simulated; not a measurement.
{"formula": "Ba3Lu2TcO9", "space_group": "P-3m1", "property": "plasma frequency and Fermi velocity", "method": {"name": "r²SCAN", "program": "The DFT code and BoltzTraP2 26.3.1", "known_error": "In our tests on 28 metals, its plasma frequencies missed the measured ones by 13% in the median and were mostly too high, most of all in the magnets Fe and FeSn, at 1.7 and 2.6 times the measured."}, "notes": ["BoltzTraP2 interpolated the bands from 306 irreducible k-points. The sums over the Fermi surface are at 300 K, without spin–orbit coupling. The plasma frequency is Drude's, unscreened. All electrons are taken to have one mean free path λ, which isn't calculated. Correlations that make electrons heavier are left out.", "These are the figures of the magnetic order that is given, and can change much with that order.", "The remaining notes are on the crystal's structure and ground state.", "Without a U, r²SCAN can turn an insulating oxide or halide with moments into a metal.", "r²SCAN can give a metal moments that are too large, or that the real one lacks, and can choose the wrong order."], "caution": "Some of these results are doubtful; see the notes after them.", "structure": {"cell": {"a": 5.949, "c": 7.256}, "sites": [["Ba", "1a", 0, 0, 0], ["Ba", "2d", "1/3", "2/3", 0.3209], ["Lu", "2d", "1/3", "2/3", 0.8316], ["Tc", "1b", 0, 0, 0.5], ["O", "3e", 0.5, 0, 0], ["O", "6i", 0.1541, 0.8459, 0.6493]], "relaxed_in": "r²SCAN", "starting_structure": "a guess, made by putting other elements into another crystal's structure, and relaxing or resizing it with learned potentials"}, "values": {"plasma_frequency_eV": 0.26, "rms_fermi_velocity_1e5_m_per_s": 0.72, "resistivity_times_mean_free_path_1e-16_ohm_m2": 573, "lowest_plasma_frequency_eV": 0.19, "highest_plasma_frequency_eV": 0.29, "resistivity_times_mean_free_path_along_best_axis_1e-16_ohm_m2": 473, "resistivity_times_mean_free_path_along_worst_axis_1e-16_ohm_m2": 996, "spin_polarisation_of_current_percent": 100}, "ground_state": {"method": "r²SCAN", "program": "dft", "energy_above_hull_meV_per_atom": 0, "magnetic_order": "ferromagnetic", "kind_of_order_is_decided_in_this_method": false}, "notes_on_the_results": {"notes": ["The plasma frequency is 0.29 eV in the ab plane and 0.19 along c, with a root mean square of 0.26.", "The resistivity times λ is 473 × 10⁻¹⁶ Ω m² in the ab plane and 996 along c, with a harmonic mean of 573.", "The mean plasma frequency is 0.26 eV for the majority spin and 0.00 eV for the minority spin, which add in squares. In these sums the two spins have 0.08 and 0.00 states per eV and atom. With one relaxation time, the current's spin polarisation is 100%, in favour of the majority spin.", "A plasma frequency under 0.2 eV may be mostly the k-mesh's noise.", "In this method it has few carriers, whose number rests on a slight overlap of the bands, so these figures are only rough.", "The remaining notes are on the crystal's structure and ground state.", "The magnetic order is undecided, since the lowest states are too close to rank with confidence.", "The Tc ions lie on a symmetry axis and, by a rough count from the net moment, may have their d level partly filled. Uniform strains that split it led to no clearly lower state, but no run started from a Jahn–Teller distortion that alternates from ion to ion. So r²SCAN could have missed a gap that needs such a distortion, or an order of the orbitals or charges."]}, "run_times": {"this_property": ["r²SCAN single point with band energies, 5 runs (15 atoms, 486 k-points, spin-polarised): from 36 s to 1.7 min (both of those: bands at 320 k-points) on 16 vCPUs, summing to 6.0 min.", "BoltzTraP2, band interpolation and Boltzmann transport, 3 runs (15 atoms, 5 bands): from 3 s (55 irreducible k-points) to 5 s (306 irreducible k-points) on 4 vCPUs (AMD EPYC), summing to 12 s.", "Together these used 96 vCPU-minutes."]}}